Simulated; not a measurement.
{"material": "R-3m AgScO₂(11-20) on Cc Ga₂S₃(010)", "family": "junctions of semiconductors and insulators", "design": {"substrate": "Ga2S3", "film": "AgScO2", "fit": 1}, "method": "One abrupt interface between two stoichiometric slabs in vacuum, at 0 K, with the film strained to the substrate. Indices are on the axes of each space group's standard setting. Each crystal was relaxed beforehand in r²SCAN+rVV10 in VASP. The learned potential PET-MAD ranked its faces and endings, and with D3 chose the arrangement, and but for magnetic metals and some other magnets set the film's thinning and inner displacements and each slab's far face, which DFT holds as they are. r²SCAN+rVV10 in our DFT code (PAW, 480 eV, dipole correction) relaxed up to 6 Å on each side of the interface, and the same atoms of each slab alone, for up to three pairs of endings. The values are those of the pair with the highest work of separation less the cost of its two cuts, which is the potential's less what the bare slabs gain in DFT. That pair's bare substrate is then looked up in a table, made once beforehand, of the slabs that this library's calculations relaxed for the same cut of that face. The lowest in the same cell and on the same k-mesh is taken, unless one on another mesh, or in a smaller cell that tiles this one, is clearly lower. Any with more paired anions is passed over. The table's slab is run as it stands, in this cell and on this k-mesh, and here it's 0.24 J/m² lower than the search's own. So the work of separation, the substrate's bare levels and the dipole are that slab's. The bare film is the search's own, and may not be its lowest. The field that carries the joined cell's band edges to the interface is still fitted with the search's own slab. Band edges are those of the unstrained bulk crystals in HSE06, plus any spin–orbit shift, lined up by the atoms' potentials in each slab's middle, and followed to the interface along any field there. The spin–orbit shifts of Ga₂S₃ and AgScO₂ are from r²SCAN in VASP.", "check_against_measurements": {"summary": "The valence offsets were compared with published measurements on 103 pairs, whatever face was measured, and the conduction offsets on 40, many of them derived from measured gaps. They were 0.91 and 0.93 eV off (root mean square). Half of the valence offsets were within 0.38 eV, but 19 missed by over 1 eV, and the worst by 3.9 eV. Sorted afterwards, those with a face that is said to be made neutral by a partly filled plane, or with a warning of a field, did no better than predicting no change, and those with a gap of over 6 eV were about 1.2 eV off. The work and the dipole are unchecked. About a fifth of the library was added after this comparison: most of its magnets, ordered alloys and semimetals, every crystal of over 24 atoms, and those with Pr, Nd or a noble gas.", "properties": {"valence offset": {"bar": "missed, with a mean error in a change of 0.92 eV, against a bar of 0.35 and 1.76 for predicting no change", "least_change_taken_as_resolved": "0.95 eV"}, "conduction offset": {"bar": "missed, with a mean error in a change of 0.70 eV, against a bar of 0.35 and 1.42 for predicting no change", "least_change_taken_as_resolved": "0.95 eV"}}}, "known_limit": "Our DFT code often warns that a k-mesh, which is shifted off Γ, lacks the crystal's symmetry. For 107 bulk crystals with that warning, the HSE06 gaps were within 0.1 eV of VASP's. Its effect on the slabs is untested.", "warnings": ["Nothing tests how far the two crystals would react in time, or whether this interface could be grown. Other faces, endings or oxygen contents can give very different values."], "caution": "Some of these results are doubtful; see the notes after them.", "substrate": {"formula": "Ga2S3", "space_group": "Cc", "lattice_lengths_A": [11.11, 6.403, 7.027], "face": "(010)", "cells_in_the_ending": 1, "outer_planes_before_relaxing": "GaS, GaS₂ at 2.1 Å (the cut goes through a plane of Ga₂S₃, and leaves it partly filled, with GaS)", "on_the_relaxed_bare_face": "each element's outermost atom lies at a depth of 0.0 Å for S and 0.9 Å for Ga", "hse06_gap_eV": 2.98, "r2scan_rvv10_gap_without_spin_orbit_coupling_eV": 2.33, "spin_orbit_coupling_included": true, "bare_ionisation_energy_eV": 7.06, "bare_electron_affinity_eV": 4.08}, "film": {"formula": "AgScO2", "space_group": "R-3m", "lattice_lengths_A": [3.199, 3.199, 18.572], "face": "(11-20)", "cells_in_the_ending": 1, "outer_planes_before_relaxing": "AgScO₂, AgScO₂ at 1.6 Å", "on_the_relaxed_bare_face": "each element's outermost atom lies at a depth of 0.0 Å for O, 0.1 Å for Ag and 0.2 Å for Sc", "note": "The lattice lengths are the unstrained crystal's, and the bare levels the strained film's.", "hse06_gap_eV": 3.52, "r2scan_rvv10_gap_without_spin_orbit_coupling_eV": 2.52, "spin_orbit_coupling_included": true, "bare_ionisation_energy_eV": 5.64, "bare_electron_affinity_eV": 2.11}, "fit": "2 cells of AgScO₂(11-20) on 1 of Ga₂S₃(010), with [2-201] along [001], in 66.9 Å² and 156 atoms; the film is strained by +0.4% and −2.9% in the plane and +1.1% along its normal", "values": {"valence_offset_eV": -1.27, "conduction_offset_eV": -0.72, "work_of_separation_J_per_m2": 0.72, "shortest_distance_across_A": 1.87, "interface_dipole_eV": -2.69, "alignment": "staggered (type II), with the lower conduction edge in AgScO₂ and the higher valence edge in Ga₂S₃"}, "standard_errors": {}, "definitions": {"valence_offset_eV": "The film's valence edge less the substrate's.", "conduction_offset_eV": "The film's conduction edge less the substrate's.", "work_of_separation_J_per_m2": "The energy to part the interface into two relaxed slabs, with the film still strained.", "shortest_distance_across_A": "The shortest distance between an atom of the substrate and one of the film.", "interface_dipole_eV": "How far joining raises the film's levels against the substrate's, from where a common vacuum level puts them."}, "search": ["the learned potential PET-MAD, with D3's dispersion, relaxed 32 placings, and has a work of separation of 0.97 J/m² for this one, against its own bare slabs", "Ga₂S₃ ends, before relaxing and in one cell of its face, in GaS, GaS₂ at 2.1 Å (the cut goes through a plane of Ga₂S₃, and leaves it partly filled, with GaS)", "AgScO₂ ends, before relaxing and in one cell of its face, in AgScO₂, AgScO₂ at 1.6 Å"], "other_endings": [], "bonding": "shortest distance across 1.87 Å (O–Ga, the film's atom first); contacts within 1.17 times their covalent radii and 0.7 Å of both atoms' shortest: O–Ga 3.0 per nm² at 1.87–1.94 Å, Sc–S 1.5 per nm² at 2.69 Å", "structure": {"cell_A": [[7.027, 0.0, 0.0], [1.291, 9.514, 0.0], [0.0, 0.0, 53.76]], "symbols": "S Ga S S Ga Ga S S S Ga Ga S S S Ga Ga S S S Ga Ga S S S Ga Ga S S S Ga Ga S S S Ga Ga S S S Ga Ga S S S Ga Ga S S S Ga Ga S S S Ga Ga S S Ga S Ag Sc O O Ag Sc O O Ag Sc O O Ag Sc O O Ag Sc O O Ag Sc O O Ag Sc O O Ag Sc O O Ag Sc O O Ag Sc O O Ag Sc O O Ag Sc O O Ag Sc O O Ag Sc O O Ag Sc O O Ag Sc O O Ag Sc O O Ag Sc O O Ag Sc O O Ag Sc O O Ag Sc O O Ag Sc O O Ag Sc O O Ag Sc O O", "substrate_atoms": 60, "positions_from_the_learned_potential_A": [[0.89, 5.44, 6.89], [1.94, 6.64, 8.36], [5.5, 3.37, 8.84], [4.03, 6.88, 8.82], [7.47, 4.49, 8.93], [3.94, 4.86, 9.83], [3.99, 0.27, 9.99], [7.16, 6.65, 9.87], [2.15, 3.52, 9.99], [5.48, 1.75, 10.45], [6.75, 6.31, 12.07], [2.8, 8.15, 12.06], [7.0, 1.92, 11.98], [4.79, 5.05, 12.04], [4.73, 9.46, 12.13], [8.27, 9.51, 13.09], [1.26, 4.98, 13.16], [3.24, 1.9, 13.17], [6.37, 8.22, 13.28], [3.21, 6.23, 13.26], [2.54, 1.51, 15.21], [5.76, 3.45, 15.24], [3.91, 6.71, 15.29], [0.6, 0.25, 15.3], [0.65, 4.76, 15.4], [4.16, 4.76, 16.27], [4.12, 0.25, 16.38], [7.42, 6.71, 16.39], [2.25, 3.45, 16.43], [6.05, 1.51, 16.46], [6.7, 6.26, 18.42], [2.89, 8.21, 18.45], [6.78, 1.95, 18.49], [4.76, 5.01, 18.5], [3.51, 0.0, 18.61], [0.0, 0.0, 19.47], [1.25, 5.01, 19.58], [3.26, 1.95, 19.59], [6.41, 8.21, 19.63], [3.19, 6.26, 19.66], [2.5, 1.51, 21.61], [5.71, 3.53, 21.55], [3.89, 6.71, 21.69], [0.56, 0.25, 21.69], [7.65, 4.76, 21.82], [4.13, 4.77, 22.75], [4.07, 0.24, 22.75], [7.72, 6.68, 22.96], [2.22, 3.44, 22.83], [5.99, 1.57, 22.74], [6.24, 6.53, 24.54], [2.9, 8.29, 25.45], [6.69, 2.12, 24.73], [4.64, 5.14, 24.92], [3.36, 0.09, 24.97], [6.96, 0.21, 25.77], [3.48, 1.98, 26.09], [6.36, 8.28, 26.03], [2.37, 1.06, 27.72], [7.1, 1.11, 27.92], [6.34, 0.98, 46.75], [6.99, 5.74, 46.71], [1.69, 4.77, 46.87], [1.1, 1.94, 46.86], [4.91, 3.36, 45.17], [1.4, 3.36, 45.4], [3.2, 2.28, 45.26], [6.62, 4.44, 45.26], [6.34, 0.98, 43.64], [6.99, 5.74, 43.62], [1.75, 4.65, 43.67], [1.04, 2.06, 43.67], [4.91, 3.36, 42.06], [1.4, 3.36, 42.06], [3.19, 2.29, 42.06], [6.63, 4.43, 42.06], [6.34, 0.98, 40.44], [6.99, 5.74, 40.44], [1.75, 4.67, 40.44], [1.04, 2.05, 40.44], [4.91, 3.36, 38.82], [1.4, 3.36, 38.82], [3.19, 2.29, 38.82], [6.63, 4.43, 38.82], [6.34, 0.98, 37.21], [6.99, 5.74, 37.21], [1.75, 4.67, 37.21], [1.04, 2.05, 37.21], [4.91, 3.36, 35.59], [1.4, 3.36, 35.59], [3.19, 2.29, 35.59], [6.63, 4.43, 35.59], [6.34, 0.97, 34.01], [6.98, 5.74, 33.97], [1.77, 4.67, 34.0], [1.04, 2.06, 33.99], [4.93, 3.36, 32.38], [1.43, 3.4, 32.42], [3.22, 2.26, 32.34], [6.65, 4.44, 32.39], [6.32, 0.91, 30.98], [6.98, 5.73, 30.68], [1.72, 4.58, 30.68], [0.99, 2.0, 30.93], [2.23, 8.07, 29.12], [0.99, 3.21, 29.34], [2.86, 2.32, 29.09], [6.44, 4.35, 29.3], [3.47, 5.74, 46.75], [2.83, 0.98, 46.71], [4.56, 0.02, 46.87], [5.26, 6.69, 46.86], [2.04, 8.12, 45.17], [5.55, 8.12, 45.4], [7.36, 7.04, 45.26], [3.75, 9.19, 45.26], [3.47, 5.74, 43.64], [2.83, 0.98, 43.62], [5.91, 9.41, 43.67], [5.2, 6.82, 43.67], [2.04, 8.12, 42.06], [5.56, 8.12, 42.06], [7.35, 7.05, 42.06], [3.76, 9.18, 42.06], [3.47, 5.74, 40.44], [2.83, 0.98, 40.44], [5.91, 9.43, 40.44], [5.2, 6.8, 40.44], [2.04, 8.12, 38.82], [5.56, 8.12, 38.82], [7.35, 7.05, 38.82], [3.76, 9.18, 38.82], [3.47, 5.74, 37.21], [2.83, 0.98, 37.21], [5.91, 9.43, 37.21], [5.2, 6.8, 37.21], [2.04, 8.12, 35.59], [5.56, 8.12, 35.59], [7.35, 7.05, 35.59], [3.76, 9.18, 35.59], [3.48, 5.74, 34.0], [2.83, 0.97, 33.98], [5.91, 9.4, 33.95], [5.18, 6.82, 33.98], [2.01, 8.1, 32.36], [5.52, 8.08, 32.37], [7.31, 7.03, 32.37], [3.73, 9.2, 32.33], [3.44, 5.72, 30.69], [2.84, 0.99, 30.76], [5.9, 9.39, 30.75], [5.15, 6.85, 30.65], [4.67, 3.36, 29.11], [5.78, 8.1, 29.2], [7.45, 7.12, 29.29], [4.04, 9.17, 28.89]], "relaxed_positions_A": [[0.89, 5.44, 6.89], [1.94, 6.64, 8.36], [5.5, 3.37, 8.84], [4.03, 6.88, 8.82], [7.47, 4.49, 8.93], [3.94, 4.86, 9.83], [3.99, 0.27, 9.99], [7.16, 6.65, 9.87], [2.15, 3.52, 9.99], [5.48, 1.75, 10.45], [6.75, 6.31, 12.07], [2.8, 8.15, 12.06], [7.0, 1.92, 11.98], [4.79, 5.05, 12.04], [4.73, 9.46, 12.13], [8.27, 9.51, 13.09], [1.26, 4.98, 13.16], [3.24, 1.9, 13.17], [6.37, 8.22, 13.28], [3.21, 6.23, 13.26], [2.54, 1.51, 15.21], [5.76, 3.45, 15.24], [3.91, 6.71, 15.29], [0.6, 0.25, 15.3], [0.65, 4.76, 15.4], [4.16, 4.76, 16.27], [4.12, 0.25, 16.38], [7.42, 6.71, 16.39], [2.25, 3.45, 16.43], [6.05, 1.51, 16.46], [6.7, 6.26, 18.42], [2.89, 8.21, 18.45], [6.78, 1.95, 18.49], [4.76, 5.01, 18.5], [3.51, 0.0, 18.61], [0.0, 0.0, 19.47], [1.25, 5.01, 19.58], [3.26, 1.95, 19.59], [6.41, 8.21, 19.63], [3.19, 6.26, 19.66], [2.5, 1.51, 21.6], [5.71, 3.53, 21.55], [3.91, 6.71, 21.69], [0.56, 0.26, 21.7], [7.65, 4.76, 21.82], [4.13, 4.76, 22.75], [4.07, 0.25, 22.76], [7.73, 6.68, 22.96], [2.22, 3.44, 22.83], [5.99, 1.58, 22.74], [6.25, 6.52, 24.52], [2.91, 8.29, 25.47], [6.69, 2.11, 24.74], [4.64, 5.15, 24.92], [3.37, 0.08, 24.97], [6.95, 0.19, 25.77], [3.49, 1.97, 26.1], [6.36, 8.27, 26.03], [2.36, 1.06, 27.72], [7.09, 1.1, 27.94], [6.34, 0.98, 46.75], [6.99, 5.74, 46.7], [1.69, 4.78, 46.87], [1.1, 1.94, 46.86], [4.91, 3.36, 45.17], [1.39, 3.36, 45.4], [3.2, 2.28, 45.26], [6.61, 4.44, 45.26], [6.34, 0.98, 43.64], [6.99, 5.74, 43.62], [1.75, 4.65, 43.67], [1.04, 2.07, 43.67], [4.91, 3.36, 42.06], [1.4, 3.36, 42.06], [3.19, 2.29, 42.06], [6.63, 4.43, 42.06], [6.34, 0.99, 40.44], [6.99, 5.74, 40.44], [1.75, 4.67, 40.44], [1.04, 2.05, 40.44], [4.91, 3.36, 38.82], [1.4, 3.36, 38.82], [3.19, 2.29, 38.82], [6.63, 4.43, 38.82], [6.34, 0.99, 37.21], [6.99, 5.74, 37.2], [1.75, 4.67, 37.2], [1.04, 2.05, 37.2], [4.91, 3.36, 35.59], [1.4, 3.36, 35.59], [3.19, 2.29, 35.59], [6.63, 4.43, 35.59], [6.34, 0.98, 34.0], [6.98, 5.74, 33.97], [1.77, 4.68, 34.0], [1.04, 2.07, 33.98], [4.93, 3.36, 32.35], [1.43, 3.4, 32.41], [3.22, 2.26, 32.33], [6.65, 4.44, 32.39], [6.31, 0.93, 30.98], [6.98, 5.74, 30.68], [1.72, 4.58, 30.68], [0.99, 2.0, 30.93], [2.24, 8.06, 29.16], [0.98, 3.21, 29.33], [2.85, 2.34, 29.1], [6.43, 4.34, 29.32], [3.47, 5.74, 46.75], [2.83, 0.98, 46.7], [4.56, 0.02, 46.87], [5.26, 6.7, 46.86], [2.04, 8.12, 45.17], [5.55, 8.12, 45.4], [7.36, 7.04, 45.26], [3.75, 9.2, 45.26], [3.47, 5.74, 43.64], [2.83, 0.98, 43.62], [5.91, 9.41, 43.67], [5.2, 6.82, 43.67], [2.04, 8.12, 42.06], [5.56, 8.12, 42.06], [7.35, 7.05, 42.06], [3.76, 9.19, 42.06], [3.47, 5.74, 40.44], [2.83, 0.98, 40.44], [5.91, 9.43, 40.44], [5.2, 6.81, 40.44], [2.04, 8.12, 38.82], [5.56, 8.12, 38.82], [7.35, 7.05, 38.82], [3.76, 9.19, 38.82], [3.47, 5.74, 37.21], [2.83, 0.98, 37.2], [5.91, 9.43, 37.2], [5.2, 6.81, 37.2], [2.04, 8.12, 35.59], [5.56, 8.12, 35.59], [7.35, 7.05, 35.59], [3.76, 9.19, 35.59], [3.48, 5.74, 33.99], [2.82, 0.97, 33.97], [5.91, 9.4, 33.95], [5.18, 6.82, 33.98], [2.01, 8.1, 32.33], [5.51, 8.08, 32.36], [7.31, 7.04, 32.37], [3.73, 9.2, 32.33], [3.44, 5.71, 30.69], [2.84, 0.99, 30.74], [5.89, 9.39, 30.75], [5.15, 6.85, 30.65], [4.67, 3.33, 29.15], [5.77, 8.11, 29.2], [7.45, 7.13, 29.29], [4.04, 9.18, 28.9]], "largest_force_eV_per_A": 0.054}, "notes_on_the_results": {"warnings": ["Ga₂S₃'s bare levels, and so the dipole, are those of its partly filled plane, and may be far from a real surface's. So may the line-up, where the crystals hardly bond.", "Alone, the slab of Ga₂S₃ has rearranged, moving an atom of S by 3.7 Å. Its bare levels are that slab's, and the work is measured against it.", "The method joins the film to the table's slab again only where under 0.5 J/m² of work is left, so this joined cell is the search's own, and may not be the lowest. A lower one would have a higher work, and could have another line-up and dipole.", "The comparison with measurements had each search's own bare slabs and joined cell, so it doesn't test a work that is found this way."]}, "run_times": ["structure search with the learned potential PET-MAD and D3 (156 atoms): 511 s on 16 vCPUs (AMD EPYC).", "r²SCAN+rVV10 potentials and edges of a bulk crystal in our DFT code, 2 runs (4 to 10 atoms): 5 to 16 s each on 16 vCPUs (AMD EPYC, Intel Xeon).", "HSE06 band edges of a bulk crystal in our DFT code, 2 runs (4 to 10 atoms): 9 to 13 s each on 16 vCPUs (AMD EPYC).", "r²SCAN+rVV10 relaxation of a slab in our DFT code, 3 runs (60 to 156 atoms): 56 to 376 s each on 16 vCPUs (AMD EPYC, Intel Xeon).", "r²SCAN+rVV10 single point of a slab in our DFT code, 3 runs (60 to 156 atoms): 31 to 180 s each on 16 vCPUs (AMD EPYC, Intel Xeon).", "r²SCAN+rVV10 single point of the table's slab in our DFT code (60 atoms): 85 s on 16 vCPUs (Intel Xeon).", "HSE06 band edges of Ga₂S₃, at listed points and over the zone, in our DFT code (10 atoms): 22 s on 16 vCPUs (AMD EPYC).", "HSE06 band edges of AgScO₂, at listed points and over the zone, in our DFT code (4 atoms): 11 s on 16 vCPUs (AMD EPYC)."]}